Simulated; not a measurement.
{"formula": "BaSr3Bi4O12", "space_group": "P1", "property": "Seebeck coefficient against doping and temperature", "of": {"carriers": "electrons"}, "method": {"name": "Boltzmann equation at a constant relaxation time, on HSE06's bands with spin–orbit coupling, as our own script fitted them to its levels and r²SCAN's", "program": "The DFT code and BoltzTraP2 26.3.1", "known_error": "In our tests on 16 doped crystals with gaps under 1 eV in r²SCAN, it missed 66 measured coefficients by 20 μV/K in the median, and nine in ten by under 70. Our checks add no k-points between the lines that a note describes, so a value can occasionally be off by several times what they show, above all where many bands cross near an edge, as in a supercell."}, "notes": ["Each mass is that of one parabolic band with as many electrons and the same conductivity or Seebeck coefficient. Those are of the electrons alone, and count the undoped crystal's own among them.", "The values without an axis are for grains of all orientations side by side. In so low a symmetry the axes are the conductivity's principal ones, which are found anew at each doping and temperature.", "While one sign of carrier conducts, the coefficient depends on how the relaxation time changes with energy, and not on its length. The second set of values has scattering in proportion to the density of states, which in doped crystals missed measurements by more, nearly always falling short, and sometimes had the wrong sign.", "Doping only moves the Fermi level in the static crystal's bands, which is crude at 10²¹ per cm³. Phonon drag and polarons are left out, and whether the crystal can be so doped or so heated isn't calculated."], "caution": "Some of these results are doubtful; see the notes after them.", "values": {"net_doping_per_cm3": [1e+18, 1e+19, 1e+20, 1e+21], "seebeck_coefficient_microvolt_per_K": {"300 K": [-368, -178, -69, null], "600 K": [-471, -279, -137, -59], "900 K": [-509, -360, -196, -85]}, "seebeck_coefficient_with_scattering_by_density_of_states_microvolt_per_K": {"300 K": [-328, -140, -11, null], "600 K": [-402, -207, -48, -15], "900 K": [-447, -260, -89, -22]}, "seebeck_coefficient_by_axis_microvolt_per_K": {"best conducting": {"300 K": [-367, -177, -67, null], "600 K": [-468, -276, -134, -59], "900 K": [-507, -355, -191, -85]}, "second": {"300 K": [-368, -179, -70, null], "600 K": [-474, -282, -141, -62], "900 K": [-500, -366, -202, -87]}, "third": {"300 K": [-369, -179, -70, null], "600 K": [-473, -281, -139, -57], "900 K": [-521, -362, -196, -81]}}, "conductivity_over_relaxation_time_1e18_per_ohm_m_s": {"300 K": [0.076, 0.76, 6.9, null], "600 K": [0.073, 0.73, 6.7, 55], "900 K": [0.075, 0.68, 6.5, 52]}, "conductivity_over_relaxation_time_by_axis_1e18_per_ohm_m_s": {"best conducting": {"300 K": [0.097, 0.97, 8.5, null], "600 K": [0.092, 0.91, 8.3, 63], "900 K": [0.093, 0.84, 7.8, 61]}, "second": {"300 K": [0.067, 0.68, 6.3, null], "600 K": [0.066, 0.65, 6.2, 54], "900 K": [0.07, 0.63, 6.0, 52]}, "third": {"300 K": [0.063, 0.64, 5.8, null], "600 K": [0.062, 0.61, 5.7, 46], "900 K": [0.063, 0.58, 5.5, 44]}}, "undoped_seebeck_coefficient_microvolt_per_K": {"600 K": -318, "900 K": -217}, "undoped_seebeck_coefficient_with_scattering_by_density_of_states_microvolt_per_K": {"600 K": -788, "900 K": -520}, "undoped_seebeck_coefficient_by_axis_microvolt_per_K": {"best conducting": {"600 K": -229, "900 K": -193}, "second": {"600 K": -259, "900 K": -166}, "third": {"600 K": -560, "900 K": -324}}, "undoped_conductivity_over_relaxation_time_1e18_per_ohm_m_s": {"600 K": 0.00064, "900 K": 0.027}, "undoped_conductivity_over_relaxation_time_by_axis_1e18_per_ohm_m_s": {"best conducting": {"600 K": 0.00083, "900 K": 0.033}, "second": {"600 K": 0.00063, "900 K": 0.027}, "third": {"600 K": 0.00046, "900 K": 0.02}}, "undoped_carriers_of_each_sign_per_cm3": {"600 K": 6200000000000000.0, "900 K": 2.7e+17}, "fermi_level_above_the_conduction_band_bottom_eV": {"300 K": [-0.05, 0.03, 0.19, null], "600 K": [-0.15, -0.02, 0.16, 0.49], "900 K": [-0.28, -0.1, 0.12, 0.47]}, "conductivity_mass_in_electron_masses": {"300 K": [0.37, 0.37, 0.41, null], "600 K": [0.39, 0.39, 0.42, 0.52], "900 K": [0.41, 0.41, 0.44, 0.54]}, "seebeck_mass_in_electron_masses": {"300 K": [0.37, 0.37, 0.51, null], "600 K": [0.42, 0.43, 0.58, 1.0], "900 K": [0.54, 0.55, 0.67, 0.99]}, "highest_power_factor_over_relaxation_time_1e10_W_per_m_K2_s": {"300 K": 5.8, "600 K": 21, "900 K": 39}, "doping_at_that_power_factor_per_cm3": {"300 K": 6e+20, "600 K": 6e+20, "900 K": 6e+20}, "seebeck_coefficient_at_that_power_factor_microvolt_per_K": {"300 K": -41, "600 K": -76, "900 K": -105}, "with_a_coefficient_of_at_least_100_microvolt_per_K": {"highest_power_factor_over_relaxation_time_1e10_W_per_m_K2_s": {"300 K": 2.5, "600 K": 19}, "doping_at_that_power_factor_per_cm3": {"300 K": 2e+19, "600 K": 3e+20}, "seebeck_coefficient_at_that_power_factor_microvolt_per_K": {"300 K": -130, "600 K": -101}}, "gap_of_these_bands_eV": 0.96}, "structure": {"cell": {"a": 6.004, "b": 6.134, "c": 8.571, "alpha": 89.85, "beta": 89.69, "gamma": 89.89}, "sites": [["Ba", "1a", -0.0007, 0.0023, -0.0005], ["Sr", "1a", 0.0189, 0.0865, 0.4987], ["Sr", "1a", 0.4919, 0.5795, 0.4994], ["Sr", "1a", 0.5197, 0.4894, 0.0008], ["Bi", "1a", 0.004, 0.5364, 0.7451], ["Bi", "1a", 0.0041, 0.5384, 0.2549], ["Bi", "1a", 0.5071, 0.0342, 0.7452], ["Bi", "1a", 0.5079, 0.0353, 0.2562], ["O", "1a", 0.1049, 0.5514, 0.9818], ["O", "1a", 0.1949, 0.8154, 0.6885], ["O", "1a", 0.224, 0.841, 0.3061], ["O", "1a", 0.2801, 0.3317, 0.6903], ["O", "1a", 0.3116, 0.3153, 0.31], ["O", "1a", 0.4349, 0.0763, 0.0163], ["O", "1a", 0.6103, 0.9912, 0.4926], ["O", "1a", 0.6903, 0.7443, 0.2023], ["O", "1a", 0.7165, 0.7264, 0.7978], ["O", "1a", 0.7916, 0.235, 0.2175], ["O", "1a", 0.8018, 0.2577, 0.7923], ["O", "1a", 0.9026, 0.5005, 0.5075]], "relaxed_in": "r²SCAN", "starting_structure": "a guess, made by putting other elements into another crystal's structure, and relaxing or resizing it with learned potentials"}, "ground_state": {"method": "r²SCAN", "program": "dft", "energy_above_hull_meV_per_atom": 6, "magnetic_order": "none"}, "notes_on_the_results": {"notes": ["The bands are r²SCAN's, corrected by a fit to HSE06's own levels at 37 k-points. Near the edges the fit misses a point that is left out of it by about 3 meV, on average.", "The bands have a gap of 0.96 eV, against a gap of 0.55 eV in r²SCAN with spin–orbit coupling. HSE06 was made self-consistent on a thin k-mesh, which can widen a narrow gap by about 0.05 eV.", "Within 0.3 eV of their bottom, the conduction bands have minima at the zone-boundary point k = (0.5, 0, 0.5) (one valley), at the zone-boundary point k = (0.5, 0, 0.5) (one valley, 0.17 eV higher) and at the zone-boundary point k = (0, 0.5, 0.5) (one valley, 0.24 eV higher). Here k is in the reciprocal axes of the conventional cell. Valleys with a barrier of under 15 meV between them count as one. Where two bands cross, the interpolation can make the crossing look like a valley.", "The sums count the calculated bands' states within 1.2 eV of the band edges, with BoltzTraP2's limit on the Fermi function's argument (fd._FD_XMAX) set to 60. For the second set, our script finds the mean squared velocity at each energy in bins of 0.005 meV, on up to eight randomly shifted k-meshes.", "BoltzTraP2 interpolated the bands from 1,636 k-points that symmetry leaves distinct, and misses further points near the edges by about 1 meV. The crystal's lattice planes lie up to 8.6 Å apart, so each k-point near a band edge was put on a line of 12 across the zone, at right angles to those planes. As a check, the sums were repeated with lines of half as many, and with a Fourier series that is smoother from one line to the next, each time with other random shifts. That changes the given tables of Seebeck coefficients and conductivities by 1% or less, with a coefficient's size taken as at least 86 μV/K and at most 500.", "The undoped crystal's own electrons and holes change the coefficient by 10 μV/K or more up to 10¹⁸ per cm³ at 900 K, and the second set's often at heavier doping and lower temperature too. Those values hang on the gap, and on giving electrons and holes the same relaxation time.", "The undoped values hang on the gap, and the coefficient above all on the assumption that electrons and holes have the same relaxation time. At 600 K they hold only for a perfect crystal, since a real one's defects can outnumber so few carriers. At 300 K so few carriers cross the gap that they aren't given.", "A null Seebeck coefficient at one doping is where the Fermi level would lie over 0.5 eV beyond the gap, which wasn't calculated.", "The highest power factor is sought among the dopings of 10¹⁷ to 10²¹ per cm³ that give the coefficient the carriers' own sign, and leave the Fermi level within 0.5 eV of the gap. At 300 and 600 K its coefficient is under 100 μV/K in size, so the carriers' own conduction of heat would leave a poor thermoelectric.", "The remaining notes are on the crystal's structure and ground state.", "At its size, the gap in r²SCAN is typically 20 to 40% too narrow, by our tests, and can be under half the real one."]}, "run_times": {"this_property": ["r²SCAN+SOC single point with band energies, 11 runs (20 atoms, 64 k-points): from 41 s (bands at 20 k-points) to 3.1 min (bands at 75 k-points) on 16 vCPUs, summing to 15 min.", "Gaussian-process model of a hybrid's correction to the bands, 3 runs: 2 to 3 s each on 4 vCPUs (AMD EPYC), summing to 8 s.", "HSE06+SOC single point with band energies, 3 runs (20 atoms, 12 k-points, light settings): from 82 s (bands at 9 k-points) to 6.7 min (bands at 12 k-points) on 32 vCPUs, summing to 9.6 min.", "r²SCAN+SOC single point with band energies, 12 runs (20 atoms, 64 k-points): from 1.8 min to 6.8 min (both of those: bands at 88 k-points) on 16 vCPUs (Intel Xeon), summing to 36 min.", "BoltzTraP2, band interpolation and Boltzmann transport, 3 runs (20 atoms, 8 bands): from 14 s (1,159 irreducible k-points) to 20 s (1,636 irreducible k-points) on 4 vCPUs (AMD EPYC), summing to 51 s.", "BoltzTraP2, band interpolation and search for valleys (20 atoms, 8 bands, 580 irreducible k-points): 5 s on 4 vCPUs (AMD EPYC).", "Together these used 19 vCPU-hours."]}}